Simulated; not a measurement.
{"formula": "Cm2SiO4(CO3)", "space_group": "P-1", "property": "Bader charges", "method": {"name": "r²SCAN, with Bader's analysis of the density", "program": "our DFT code", "known_error": "In our tests on over 100 crystals, our DFT code's and VASP's mean charges of an element differed by 0.01 e in the median, and by about 0.3 e at most, in perchlorates, where our DFT code's match a calculation with all the electrons."}, "notes": ["Sites are numbered by element in the order of the structure's list, and are given only where an element's atoms differ by 0.05 e or more.", "A Bader charge is not an oxidation state: in a salt it's usually smaller, and in an alloy it also counts how the atoms share the space.", "Our own script averages the atoms' charges, and gives any maximum of the density on a bond between two like atoms of a non-metal or metalloid to those atoms.", "The values leave out spin–orbit coupling.", "The remaining notes are on the crystal's structure and ground state.", "Nearly all the compounds of Cm from which the hull is built are copies of like elements' compounds, so a missing competing phase is likelier than usual.", "The gap in r²SCAN is typically 20 to 30% too narrow, by our tests.", "With spin–orbit coupling a gap in r²SCAN is usually too narrow, so it needn't be nearer the real one than the gap without.", "r²SCAN can choose the wrong magnetic order, or give one to a crystal that really has none."], "values": {"mean_charges_e": {"Cm": 2.24, "Si": 3.3, "C": 2.4, "O": -1.45}, "charges_of_unlike_sites_e": {"O1": -1.56, "O2": -1.32, "O3": -1.55, "O4": -1.32, "O5": -1.55, "O6": -1.56, "O7": -1.31}, "mean_basin_volumes_Å3": {"Cm": 16.6, "Si": 2.8, "C": 2.7, "O": 13.5}}, "structure": {"cell": {"a": 6.616, "b": 6.666, "c": 6.86, "alpha": 94.15, "beta": 117.44, "gamma": 91.56}, "sites": [["Cm", "2i", 0.2195, 0.3591, 0.2944], ["Cm", "2i", 0.247, 0.0945, 0.7939], ["Si", "2i", 0.2487, 0.8499, 0.2703], ["C", "2i", 0.317, 0.5947, 0.7668], ["O", "2i", -0.0071, 0.2728, 0.9073], ["O", "2i", 0.174, 0.7249, 0.7528], ["O", "2i", 0.1661, 0.0213, 0.4012], ["O", "2i", 0.238, 0.4185, 0.6611], ["O", "2i", 0.4007, 0.6867, 0.4298], ["O", "2i", 0.3759, 0.9679, 0.1534], ["O", "2i", 0.4682, 0.3624, 0.1194]], "relaxed_in": "r²SCAN", "starting_structure": "a guess, made by putting other elements into another crystal's structure, with its cell estimated from like compounds, by learned potentials and a fit to DFT's volumes"}, "ground_state": {"method": "r²SCAN", "program": "our DFT code", "energy_above_hull_meV_per_atom": 0, "magnetic_order": "antiferromagnetic"}, "run_times": {"this_property": ["Our DFT code, r²SCAN single point with Bader charges (22 atoms, 180 k-points, spin-polarised): 2.6 min on 16 vCPUs (Intel Xeon)."]}}